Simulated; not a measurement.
{"formula": "Cs2B12Cl12", "space_group": "Fm-3", "property": "Bader charges", "method": {"name": "r²SCAN+rVV10, with Bader's analysis of the density", "program": "our DFT code", "known_error": "In our tests on over 100 crystals, our DFT code's and VASP's mean charges of an element differed by 0.01 e in the median, and by about 0.3 e at most, in perchlorates, where our DFT code's match a calculation with all the electrons."}, "notes": ["A Bader charge is not an oxidation state: in a salt it's usually smaller, and in an alloy it also counts how the atoms share the space.", "Our own script averages the atoms' charges, and gives any maximum of the density on a bond between two like atoms of a non-metal or metalloid to those atoms.", "The remaining notes are on the crystal's structure and ground state.", "The gap in r²SCAN+rVV10 is typically 20 to 30% too narrow, by our tests."], "values": {"mean_charges_e": {"Cs": 0.9, "B": 0.57, "Cl": -0.72}, "mean_basin_volumes_Å3": {"Cs": 39.9, "B": 5.7, "Cl": 32.0}}, "structure": {"cell": {"a": 13.581}, "sites": [["Cs", "8c", 0.25, 0.25, 0.25], ["B", "48h", 0, 0.0653, 0.1062], ["Cl", "48h", 0, 0.1326, 0.2196]], "relaxed_in": "r²SCAN+rVV10", "starting_structure": "a guess, made by putting other elements into another crystal's structure, and relaxing or resizing it with learned potentials"}, "ground_state": {"method": "r²SCAN+rVV10", "program": "our DFT code", "energy_above_hull_meV_per_atom": 0, "magnetic_order": "none"}, "notes_on_the_results": {"notes": ["The basins leave out 15% of the cell, where the density is under 0.001 electrons per bohr³."]}, "run_times": {"this_property": ["Our DFT code, r²SCAN+rVV10 single point with Bader charges (26 atoms, 4×4×4 k-mesh): 17 s on 16 vCPUs (Intel Xeon)."]}}